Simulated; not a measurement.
{"formula": "YBO2Te", "space_group": "Cmc2_1", "property": "infrared spectrum", "method": {"name": "r²SCAN, from the harmonic vibrations at Γ and the Born charges", "program": "dft", "known_error": "In our tests of r²SCAN on 200 measured infrared and Raman lines of 41 crystals, half of the frequencies were within 1.6% and nine in ten within 7%, soft ones worst, but no intensity was compared with a measurement."}, "notes": ["By symmetry, the optical modes are 5A2, seen in Raman spectra alone; and 9A1 + 4B1 + 9B2, seen in both Raman and infrared spectra.", "Only a few kinds of bond are examined in naming a mode's motion, so it may also stretch others.", "The lines are at their harmonic, transverse frequencies. Stability away from Γ wasn't calculated. Intensities are areas, averaged over directions and for a mole of the formula as it's written. A relative one has the largest as 100, and is null where symmetry forbids the line. Brackets give the direction of the field that is absorbed. Only the main shares of the kinetic energy are given.", "The values leave out spin–orbit coupling.", "The remaining notes are on the crystal's structure and ground state.", "The gap in r²SCAN is typically 20 to 30% too narrow, by our tests."], "structure": {"cell": {"a": 6.101, "b": 16.483, "c": 4.229}, "sites": [["Y", "4a", 0, 0.1783, 0], ["B", "4a", 0, 0.0403, 0.4151], ["O", "4a", 0, 0.0308, 0.0871], ["O", "4a", 0, 0.1164, 0.5153], ["Te", "4a", 0, 0.3227, 0.5057]], "relaxed_in": "r²SCAN", "starting_structure": "a guess, made by putting other elements into another crystal's structure, and relaxing or resizing it with learned potentials"}, "values": {"infrared_active_lines": 22, "strongest_line_cm-1": 1452, "its_intensity_km_per_mol": 2527, "total_intensity_km_per_mol": 4928, "highest_polar_longitudinal_frequency_cm-1": 1566, "lines": [{"frequency_cm-1": 67, "symmetry": "B2 (∥ b)", "relative_intensity": 0, "raman_active": true, "kinetic_energy": "Te 95%"}, {"frequency_cm-1": 71, "symmetry": "A2", "relative_intensity": null, "raman_active": true, "kinetic_energy": "Y 47%, Te 44%"}, {"frequency_cm-1": 89, "symmetry": "A1 (∥ c)", "relative_intensity": 2, "raman_active": true, "kinetic_energy": "Te 54%, Y 32%"}, {"frequency_cm-1": 89, "symmetry": "B1 (∥ a)", "relative_intensity": 0, "raman_active": true, "kinetic_energy": "O 65%, B 23%"}, {"frequency_cm-1": 92, "symmetry": "A1 (∥ c)", "relative_intensity": 0, "raman_active": true, "kinetic_energy": "Te 92%"}, {"frequency_cm-1": 129, "symmetry": "B2 (∥ b)", "relative_intensity": 0, "raman_active": true, "kinetic_energy": "Y 88%"}, {"frequency_cm-1": 138, "symmetry": "B2 (∥ b)", "relative_intensity": 0, "raman_active": true, "kinetic_energy": "Te 47%, Y 40%"}, {"frequency_cm-1": 155, "symmetry": "B1 (∥ a)", "relative_intensity": 12, "raman_active": true, "kinetic_energy": "Y 53%, Te 45%"}, {"frequency_cm-1": 158, "symmetry": "A2", "relative_intensity": null, "raman_active": true, "kinetic_energy": "Y 51%, Te 47%"}, {"frequency_cm-1": 165, "symmetry": "A2", "relative_intensity": null, "raman_active": true, "kinetic_energy": "O 98%"}, {"frequency_cm-1": 178, "symmetry": "A2", "relative_intensity": null, "raman_active": true, "kinetic_energy": "O 82%"}, {"frequency_cm-1": 182, "symmetry": "B1 (∥ a)", "relative_intensity": 3, "raman_active": true, "kinetic_energy": "O 92%"}, {"frequency_cm-1": 184, "symmetry": "A1 (∥ c)", "relative_intensity": 0, "raman_active": true, "kinetic_energy": "Y 94%"}, {"frequency_cm-1": 211, "symmetry": "A1 (∥ c)", "relative_intensity": 7, "raman_active": true, "kinetic_energy": "O 48%, Y 33%, B 20%"}, {"frequency_cm-1": 250, "symmetry": "B2 (∥ b)", "relative_intensity": 7, "raman_active": true, "kinetic_energy": "O 55%, Y 31%"}, {"frequency_cm-1": 358, "symmetry": "A1 (∥ c)", "relative_intensity": 4, "raman_active": true, "kinetic_energy": "O 92%"}, {"frequency_cm-1": 440, "symmetry": "B2 (∥ b)", "relative_intensity": 0, "raman_active": true, "kinetic_energy": "O 94%"}, {"frequency_cm-1": 632, "symmetry": "A2", "relative_intensity": null, "raman_active": true, "kinetic_energy": "B 90%"}, {"frequency_cm-1": 684, "symmetry": "A1 (∥ c)", "relative_intensity": 6, "raman_active": true, "kinetic_energy": "O 72%, B 28%"}, {"frequency_cm-1": 690, "symmetry": "B1 (∥ a)", "relative_intensity": 6, "raman_active": true, "kinetic_energy": "B 70%, O 30%"}, {"frequency_cm-1": 728, "symmetry": "B2 (∥ b)", "relative_intensity": 0, "raman_active": true, "kinetic_energy": "O 88%"}, {"frequency_cm-1": 753, "symmetry": "A1 (∥ c)", "relative_intensity": 3, "raman_active": true, "kinetic_energy": "O 87%"}, {"frequency_cm-1": 1112, "symmetry": "B2 (∥ b)", "relative_intensity": 0, "raman_active": true, "kinetic_energy": "O 99%", "motion": "stretches B–O"}, {"frequency_cm-1": 1216, "symmetry": "A1 (∥ c)", "relative_intensity": 39, "raman_active": true, "kinetic_energy": "B 53%, O 47%", "motion": "stretches B–O"}, {"frequency_cm-1": 1236, "symmetry": "B2 (∥ b)", "relative_intensity": 1, "raman_active": true, "kinetic_energy": "B 88%", "motion": "stretches B–O"}, {"frequency_cm-1": 1452, "symmetry": "B2 (∥ b)", "relative_intensity": 100, "raman_active": true, "kinetic_energy": "B 72%, O 28%", "motion": "stretches B–O"}, {"frequency_cm-1": 1484, "symmetry": "A1 (∥ c)", "relative_intensity": 2, "raman_active": true, "kinetic_energy": "B 71%, O 29%", "motion": "stretches B–O"}]}, "ground_state": {"method": "r²SCAN", "program": "dft", "energy_above_hull_meV_per_atom": 0, "magnetic_order": "none"}, "notes_on_the_results": {"notes": ["The Born charges, as means over directions and each element's atoms, are 3.77 for Y, 2.58 for B, −2.12 for O and −2.11 for Te. A line's dipole needn't follow from the mean Born charges, since their principal values run from 2.75 to 4.81 for Y, from 0.83 to 4.17 for B, from −3.44 to −0.69 for O and from −3.69 to −1.00 for Te."]}, "run_times": {"this_property": ["r²SCAN DFPT Γ-point phonons, permittivity and Born charges with their ground state (10 atoms, 80 k-points, further k-points of its own for the field's response): 40 s on 16 vCPUs (AMD EPYC)."]}}